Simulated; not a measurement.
{"formula": "Mg3NpN4", "space_group": "I4/mmm", "property": "effective masses", "method": {"name": "r²SCAN without spin–orbit coupling or phonons, as the bare bands' conductivity masses, averaged over each edge's carriers at 300 K", "program": "The DFT code and BoltzTraP2 26.3.1", "known_error": "We have no test on magnets or on f bands, whose masses depend strongly on the functional."}, "notes": ["A carrier's mass is the harmonic mean over directions.", "The distance to the next band is the least at one k-point, among the states within 0.1 eV of the edge.", "The masses are averaged over magnetic domains.", "The moments are held in their order, which a real crystal may have lost at 300 K. Another order, even of nearly the same energy, can halve or double a heavy mass.", "In reality an actinide's 5f bands are much changed by spin–orbit coupling and by correlation, which are left out, so the figures for any edge that is made of them are only a rough guide.", "The remaining notes are on the crystal's structure and ground state.", "A partly filled 5f shell has several states in r²SCAN, and a calculation can end in one that is up to 0.1 eV per atom above the lowest, with another gap and another ranking of the magnetic orders.", "The ground state's moments on neptunium are the spins alone, without the orbital moments that spin–orbit coupling brings. The real moments on neptunium, and their order, may be quite different, or they may vanish.", "r²SCAN puts the filled 5f levels of neptunium too high and the empty ones too low, so the real gap may be much wider than r²SCAN's.", "With spin–orbit coupling a gap in r²SCAN is usually too narrow, so it needn't be nearer the real one than the gap without.", "r²SCAN can choose the wrong magnetic order, or give one to a crystal that really has none."], "caution": "Some of these results are doubtful; see the notes after them.", "values": {"electron_mass_mₑ": 2.4, "electron_masses_by_direction_mₑ": {"in the ab plane": 1.6, "along c": 35}, "electron_density_of_states_mass_mₑ": 5.7, "effective_density_of_conduction_states_at_300_K_per_cm3": 3.4e+20, "distance_to_the_next_conduction_band_of_its_spin_eV": 0.0, "hole_mass_mₑ": 1.8, "hole_masses_by_direction_mₑ": {"in the ab plane": 6.8, "along c": 0.74}, "hole_density_of_states_mass_mₑ": 4.6, "effective_density_of_valence_states_at_300_K_per_cm3": 2.5e+20, "distance_to_the_next_valence_band_of_its_spin_eV": 0.21}, "structure": {"cell": {"a": 4.54, "c": 8.716}, "sites": [["Mg", "2a", 0, 0, 0], ["Mg", "4d", 0, 0.5, 0.25], ["Np", "2b", 0, 0, 0.5], ["N", "4c", 0, 0.5, 0], ["N", "4e", 0, 0, 0.2695]], "relaxed_in": "r²SCAN", "starting_structure": "a guess, made by putting other elements into another crystal's structure, and relaxing or resizing it with learned potentials"}, "ground_state": {"method": "r²SCAN", "program": "dft", "energy_above_hull_meV_per_atom": 0, "magnetic_order": "antiferromagnetic"}, "notes_on_the_results": {"notes": ["HSE06 puts a band edge in another valley, so the masses may differ from these.", "The gap of these bands, 1.23 eV, is well under HSE06's, 2.39, so their edges may be other states than the real ones, or have other shapes.", "The magnetic cell is twice as large as the crystal's primitive cell. That folds the bands, so the next band can be the same one, brought from another wavevector."]}, "run_times": {"this_property": ["r²SCAN single point with band energies, 6 runs (16 atoms, 216 k-points, spin-polarised): from 14 s (bands at 1 k-point) to 31 s (bands at 320 k-points) on 16 vCPUs (AMD EPYC), summing to 2.5 min.", "BoltzTraP2, band interpolation and Boltzmann transport (16 atoms, 12 bands, 561 irreducible k-points): 13 s on 4 vCPUs (Intel Xeon).", "Together these used 40 vCPU-minutes."]}}